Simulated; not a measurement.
{"material": "amorphous As₂₇Ge₇Se₅₆.₁Te₉.₉", "family": "chalcogenide glasses", "design": {"Ge": 7, "As": 27, "Sb": 0, "Si": 0, "Ga": 0, "chalcogens": {"Se": 85, "Te": 15}}, "nominal_atomic_percent": {"As": 27, "Ge": 7, "Se": 56.1, "Te": 9.9}, "method": "One small cell of this glass, which a learned potential quenched from the melt. r²SCAN-D3 in the DFT code relaxed the atoms without spin, in a cell whose volume the potential had set, and HSE06 was run on the result. A gap lies between a cell's highest filled and lowest empty levels at Γ. The gap without tail states leaves about four orbitals per hundred atoms out of each band. The formation energy is from the elements' crystals, with no correction. The quench is many orders of magnitude faster than any real melt's, and the glass has no hydrogen or pores, so a deposited film may be denser or lighter. This composition may crystallise or unmix when it is really melted. In tests r²SCAN-D3 lowered the potential's resting cells by 20 to 75 meV/atom, so the potential's structures are approximate.", "check_against_measurements": "None of these values has been checked against measurements.", "atoms_in_the_cell": {"As": 22, "Ge": 6, "Se": 46, "Te": 8}, "shows_crystalline_order": false, "formation_energy_ev_per_atom": -0.028, "r2scan_gap_ev": 0.586, "r2scan_gap_without_tail_states_ev": 1.337, "hse06_gap_ev": 0.981, "hse06_gap_without_tail_states_ev": 1.804, "relaxation": {"converged": true, "steps": 22, "energy_change_ev": -2.309, "largest_force_left_ev_per_angstrom": 0.055}, "structure_from_the_learned_potential": {"cubic_cell_side_angstrom": 13.705, "positions_angstrom": {"As": [[6.241, 9.692, 5.043], [5.125, 2.512, 1.058], [11.284, 5.659, 7.005], [12.461, 9.675, 1.004], [1.2, 11.444, 12.337], [8.601, 6.593, 1.007], [0.191, 2.009, 4.547], [6.255, 7.521, 3.768], [10.475, 2.526, 5.009], [1.665, 7.746, 10.428], [9.459, 13.664, 7.648], [4.747, 1.148, 7.44], [4.173, 3.302, 12.563], [12.346, 3.058, 12.32], [2.23, 1.014, 10.63], [7.926, 12.263, 12.97], [1.302, 6.323, 5.194], [12.757, 13.036, 6.596], [8.212, 11.219, 9.403], [6.801, 8.223, 8.348], [13.591, 0.196, 10.08], [12.081, 3.014, 3.159]], "Ge": [[12.246, 6.863, 12.251], [3.802, 7.675, 7.278], [6.422, 3.273, 9.832], [6.589, 12.658, 2.752], [9.047, 4.966, 10.057], [2.674, 4.109, 3.31]], "Se": [[1.603, 11.855, 1.012], [12.154, 2.403, 6.691], [8.56, 7.684, 3.137], [2.022, 2.177, 12.739], [5.813, 6.416, 7.104], [3.884, 9.511, 12.668], [9.941, 12.835, 9.886], [4.732, 3.434, 8.16], [13.437, 13.366, 4.28], [8.643, 2.849, 9.04], [10.6, 1.694, 13.267], [5.863, 12.241, 0.535], [1.182, 5.856, 2.81], [7.312, 3.051, 0.168], [2.17, 6.412, 8.467], [8.19, 0.721, 2.739], [12.237, 7.818, 4.078], [10.601, 12.0, 6.281], [2.771, 4.433, 5.662], [2.909, 8.161, 5.118], [12.258, 7.273, 0.889], [7.85, 10.881, 3.679], [3.116, 12.649, 11.496], [6.838, 5.376, 10.858], [9.816, 4.861, 5.246], [10.625, 4.965, 12.019], [8.985, 10.135, 13.645], [11.642, 7.989, 6.331], [7.295, 12.611, 7.614], [4.715, 9.562, 8.378], [4.776, 4.528, 2.313], [1.875, 1.998, 2.662], [12.432, 2.348, 10.019], [3.782, 7.455, 11.616], [13.07, 13.043, 12.227], [5.52, 1.673, 11.349], [5.304, 1.574, 5.124], [11.492, 9.935, 3.221], [8.065, 9.073, 6.467], [6.545, 11.725, 11.072], [11.765, 8.885, 11.114], [1.062, 9.715, 1.77], [9.721, 6.689, 8.594], [0.173, 10.9, 6.96], [0.581, 5.883, 11.531], [6.388, 6.939, 0.037]], "Te": [[12.026, 0.867, 1.537], [2.111, 0.872, 7.17], [4.47, 13.083, 4.179], [2.454, 11.842, 7.508], [5.18, 8.584, 1.551], [10.092, 12.712, 2.536], [8.477, 4.177, 2.125], [9.235, 8.705, 11.533]]}}, "structure_relaxed_by_dft": {"cubic_cell_side_angstrom": 13.705, "positions_angstrom": {"As": [[6.367, 9.669, 4.828], [4.839, 2.547, 0.998], [11.655, 5.599, 6.909], [12.192, 9.535, 1.251], [1.089, 11.366, 12.028], [8.258, 6.363, 0.769], [0.167, 1.934, 4.442], [6.352, 7.452, 3.646], [10.444, 2.978, 4.643], [1.571, 7.843, 10.324], [10.137, 13.436, 8.274], [4.909, 0.971, 7.263], [4.118, 3.072, 12.403], [12.195, 3.169, 12.44], [2.125, 1.101, 10.369], [7.878, 12.241, 12.899], [1.278, 6.126, 5.468], [12.867, 13.01, 6.58], [7.992, 11.194, 9.384], [6.971, 8.156, 8.143], [13.459, 0.482, 9.954], [12.252, 3.088, 2.906]], "Ge": [[12.233, 6.952, 12.368], [3.903, 7.577, 7.376], [6.59, 2.926, 9.95], [6.696, 12.765, 2.825], [9.168, 4.72, 10.037], [2.551, 4.102, 3.206]], "Se": [[1.176, 11.744, 0.76], [11.728, 2.327, 6.486], [8.572, 7.681, 2.701], [1.996, 1.931, 12.64], [5.872, 6.335, 6.991], [3.478, 9.91, 12.649], [10.077, 11.98, 10.263], [5.192, 3.222, 8.029], [13.525, 13.205, 4.178], [8.909, 2.411, 9.614], [10.421, 1.719, 13.294], [5.922, 12.618, 0.581], [0.928, 5.845, 3.115], [7.175, 2.825, 0.372], [2.459, 6.229, 8.753], [8.119, 0.864, 3.476], [13.089, 8.695, 4.919], [10.763, 11.867, 6.504], [2.881, 4.284, 5.58], [2.774, 8.088, 5.369], [11.835, 7.139, 0.996], [7.949, 10.865, 3.475], [2.854, 12.575, 10.911], [6.937, 5.187, 10.727], [10.615, 5.463, 4.809], [10.557, 5.018, 12.146], [8.679, 10.057, 0.119], [11.928, 8.081, 6.829], [7.752, 13.266, 8.03], [4.957, 9.553, 8.134], [4.227, 4.774, 1.701], [1.822, 1.966, 2.571], [12.335, 2.663, 10.112], [3.711, 8.034, 11.299], [13.009, 13.195, 12.051], [5.601, 1.374, 11.439], [5.297, 1.725, 4.991], [11.41, 9.687, 3.514], [8.188, 9.147, 6.317], [6.442, 11.387, 11.208], [11.616, 8.885, 11.161], [0.896, 9.51, 1.397], [9.7, 6.262, 8.349], [0.327, 11.116, 7.553], [0.67, 6.142, 11.86], [6.045, 6.956, 13.629]], "Te": [[11.945, 0.873, 1.488], [2.294, 0.78, 6.888], [4.391, 13.32, 3.888], [2.56, 11.736, 6.527], [5.008, 8.515, 1.647], [10.321, 13.362, 3.525], [7.97, 4.268, 2.278], [9.104, 8.761, 11.721]]}}, "run_times": ["a learned potential's quench at 0.5 K/ps in LAMMPS, 4 melts to a run, 4 runs (399 to 401 atoms): 4,394 to 4,482 s each on 4 vCPUs (Intel Xeon).", "a learned potential's quench of 6 small cells in LAMMPS (82 atoms): 174 s on 4 vCPUs (Intel Xeon).", "r²SCAN-D3 relaxation, 6 runs (80 to 82 atoms): 172 to 511 s each on 16 vCPUs (AMD EPYC, Intel Xeon).", "r²SCAN-D3 single point, 6 runs (80 to 82 atoms): 11 to 19 s each on 16 vCPUs (AMD EPYC, Intel Xeon).", "HSE06 single point, 6 runs (80 to 82 atoms): 28 to 48 s each on 16 vCPUs (AMD EPYC, Intel Xeon)."]}